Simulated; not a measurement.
{"formula": "KRa2BiO5", "space_group": "Immm", "property": "band gap", "method": {"name": "HSE06, without phonons or spin–orbit coupling, but for the values that name the coupling", "program": "dft", "known_error": "In our tests on 150 semiconductors to which it gave 1 to 4 eV, HSE06 missed the measured gap by 0.3 eV on average, and was up to about 1 eV too narrow in ionic ones."}, "notes": ["The change that spin–orbit coupling makes to the gap is from HSE06 made self-consistent with it.", "In our tests on 16 gaps under 4 eV, HSE06 with the coupling was 0.2 eV narrower than measured on average, and it can be 1 eV narrower in an ionic crystal.", "Coordinates of k are in the reciprocal axes of the conventional cell.", "The remaining notes are on the crystal's structure and ground state.", "Nearly all the compounds of Ra from which the hull is built are copies of like elements' compounds, so a missing competing phase is likelier than usual."], "values": {"band_gap_eV": 2.67, "gap_type": "indirect, but nearly direct", "valence_top_at": "zone-boundary point k = (0.5, 0, 0.5)", "conduction_bottom_at": "Γ", "least_direct_gap_eV": 2.68, "least_direct_gap_at": "Γ", "band_gap_with_spin_orbit_eV": 2.61, "gap_type_with_spin_orbit": "indirect", "least_direct_gap_with_spin_orbit_eV": 2.67}, "structure": {"cell": {"a": 4.316, "b": 6.604, "c": 12.533}, "sites": [["K", "2a", 0, 0, 0], ["Ra", "4j", 0.5, 0, 0.2765], ["Bi", "2c", 0.5, 0.5, 0], ["O", "2d", 0.5, 0, 0.5], ["O", "8l", 0, 0.2178, 0.3759]], "relaxed_in": "r²SCAN", "starting_structure": "a guess, made by putting other elements into another crystal's structure, with its cell estimated from like compounds, by learned potentials and a fit to DFT's volumes"}, "ground_state": {"method": "r²SCAN", "program": "dft", "energy_above_hull_meV_per_atom": 10, "band_gap_eV": 1.8, "band_gap_with_spin_orbit_eV": 1.8, "magnetic_order": "none"}, "run_times": {"this_property": ["HSE06 single point with band energies, 2 runs (9 atoms): 13 s (32 k-points, bands at 1 k-point) and 16 s (48 k-points, bands at 3 k-points) on 16 vCPUs (Intel Xeon).", "HSE06+SOC single point with band energies (9 atoms, 32 k-points, bands at 1 k-point): 4.5 min on 32 vCPUs (Intel Xeon).", "Together these used 2.5 vCPU-hours."]}}